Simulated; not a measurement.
{"material": "Pm-3m LaPb₃(110) on Fddd Sc₂Se₃(001)", "family": "metals on semiconductors and insulators", "design": {"substrate": "Sc2Se3", "film": "LaPb3", "fit": 1}, "method": "One abrupt interface between two stoichiometric slabs in vacuum, at 0 K, with the film strained to the substrate. Indices are on the axes of each space group's standard setting. Each crystal was relaxed beforehand in r²SCAN+rVV10 in VASP. The learned potential PET-MAD ranked its faces and endings, and with D3 chose the arrangement, and but for magnetic metals and some other magnets set the film's thinning and inner displacements and each slab's far face, which DFT holds as they are. r²SCAN+rVV10 in our DFT code (PAW, 480 eV, dipole correction) relaxed up to 6 Å on each side of the interface, and the same atoms of each slab alone, for up to three pairs of endings. The values are those of the pair with the highest work of separation less the cost of its two cuts, which is the potential's less what the bare slabs gain in DFT. Band edges are those of the unstrained bulk crystals in HSE06, plus any spin–orbit shift from r²SCAN in VASP, lined up by the atoms' potentials in each slab's middle, and followed to the interface along any field there.", "check_against_measurements": {"summary": "The barriers were compared with published measurements on 249 pairs, whatever face was measured and with a pair's two barriers related by its measured gap, and were 0.45 eV off for electrons and 0.53 for holes (root mean square), with the largest misses on wide gaps. Their differences between two substrates under one metal beat predicting none, though for electrons only narrowly without the gaps of over 5 eV, but those between two metals on one substrate didn't: they were 0.44 eV off against 0.38, though 70% of those measured at 0.2 eV or more had the right sign. The works were compared with those of 62 pairs, mostly from liquid drops on ceramics or glass and then raised by 28% (the median by which the solid metals' calculated surface energies exceed their liquids' measured surface tensions), and were 0.76 J/m² too high on average, most of all on nitrides, SiC and diamond, and their differences were worse than predicting none (1.04 against 0.54 J/m²). The dipole is unchecked. Where two metals' barriers were calculated to differ by 0.65 eV or more, the measured difference was typically a third of that, so a ranking of metals is the calculation's, and may not hold in real contacts. The 25 electron barriers that were calculated at 0.6 eV or less, with 1.5 eV or more for holes, were 0.5 eV too low on average. About a fifth of the library was added after this comparison: most of its magnets, ordered alloys and semimetals, every crystal of over 24 atoms, and those with Pr, Nd or a noble gas. Eleven electron barriers with those metals, seven of them Cr's, were then 0.77 eV off, or 0.43 without Cr on BN, which was 2.2 eV too low. Three more were stopped unfinished.", "properties": {"electron barrier": {"bar": "missed, with an error in a change of substrate of 0.63 eV, against a bar of 0.40 and 1.31 for predicting no change", "least_change_taken_as_resolved": "0.65 eV"}, "hole barrier": {"bar": "missed, with an error in a change of substrate of 0.80 eV, against a bar of 0.40 and 1.71 for predicting no change", "least_change_taken_as_resolved": "0.8 eV"}}, "failed": {"a barrier's change between two metals on one substrate": "an error of 0.44 eV, against a bar of 0.40 and 0.38 for predicting no change", "work of separation": "an error in a change of 1.04 J/m², against a bar of 0.45 and 0.54 for predicting no change"}}, "known_limit": "Against measurements of liquid metals on crystals with a gap, this method's works of separation did worse than predicting no change. They are those of ideal, clean faces, and can be many times the measured ones, above all on diamond, SiC and nitrides. Our DFT code often warns that a k-mesh, which is shifted off Γ, lacks the crystal's symmetry. For 107 bulk crystals with that warning, the HSE06 gaps were within 0.1 eV of VASP's. Its effect on the slabs is untested.", "warnings": ["Nothing tests how far the two crystals would react in time, or whether this interface could be grown. Other faces, endings or oxygen contents can give very different values."], "caution": "Some of these results are doubtful; see the notes after them.", "substrate": {"formula": "Sc2Se3", "space_group": "Fddd", "lattice_lengths_A": [7.689, 10.84, 23.003], "face": "(001)", "cells_in_the_ending": 1, "outer_planes_before_relaxing": "ScSe₂, Sc₂Se₂ at 1.9 Å", "on_the_relaxed_bare_face": "each element's outermost atom lies at a depth of 0.0 Å for Se and 0.3 Å for Sc", "hse06_gap_eV": 1.25, "r2scan_rvv10_gap_without_spin_orbit_coupling_eV": 0.9, "spin_orbit_coupling_included": true, "bare_ionisation_energy_eV": 5.45, "bare_electron_affinity_eV": 4.2}, "film": {"formula": "LaPb3", "space_group": "Pm-3m", "lattice_lengths_A": [4.921, 4.921, 4.921], "face": "(110)", "cells_in_the_ending": 1, "outer_planes_before_relaxing": "LaPb, Pb₂ at 1.7 Å", "on_the_relaxed_bare_face": "each element's outermost atom lies at a depth of 0.0 Å for Pb and 0.4 Å for La", "note": "The lattice lengths are the unstrained crystal's, and the bare levels the strained film's.", "bare_work_function_eV": 3.24}, "fit": "4 cells of LaPb₃(110) on 3 of Sc₂Se₃(001), with [1-10] along [110], in 125.0 Å² and 184 atoms; the film is strained by −4.3% and −4.6% in the plane and +6.3% along its normal", "values": {"electron_barrier_eV": 0.17, "hole_barrier_eV": 1.08, "work_of_separation_J_per_m2": 0.9, "shortest_distance_across_A": 2.99, "interface_dipole_eV": -1.14}, "standard_errors": {"electron_barrier_eV": 0.2, "hole_barrier_eV": 0.2, "interface_dipole_eV": 0.2}, "definitions": {"electron_barrier_eV": "The substrate's conduction edge less the Fermi level.", "hole_barrier_eV": "The Fermi level less the substrate's valence edge.", "work_of_separation_J_per_m2": "The energy to part the interface into two relaxed slabs, with the film still strained.", "shortest_distance_across_A": "The shortest distance between an atom of the substrate and one of the film.", "interface_dipole_eV": "How far joining raises the film's levels against the substrate's, from where a common vacuum level puts them.", "standard_errors": "Rough allowances for tied endings, a field in a slab, charge in r²SCAN's bands or a semimetal's gap on the k-mesh. They aren't statistical, and leave out the method's own error."}, "search": ["the learned potential PET-MAD, with D3's dispersion, relaxed 30 placings of 3 pairs of endings, and has a work of separation of 0.97 J/m² for this one", "Sc₂Se₃ ends, before relaxing and in one cell of its face, in ScSe₂, Sc₂Se₂ at 1.9 Å", "LaPb₃ ends, before relaxing and in one cell of its face, in LaPb, Pb₂ at 1.7 Å"], "other_endings": ["in the same DFT with LaPb₃ ending in Pb, LaPb at 1.7 Å (the cut goes through a plane of Pb₂, and leaves it partly filled, with Pb), which ranks 0.20 J/m² behind: electron barrier 0.20 eV, hole barrier 1.05 eV, dipole −0.48 eV and work of separation 0.69 J/m², with a bare work function of 3.93 eV for LaPb₃ and La–Se nearest across (its joined cell's furthest atom, of Pb, moved 2.33 Å; less sure, for charge in r²SCAN's own bands and a rearranged joined cell)", "in the same DFT with LaPb₃ ending in Pb₂, LaPb at 1.7 Å, which ranks 0.36 J/m² behind: electron barrier 0.24 eV, hole barrier 1.01 eV, dipole −0.36 eV and work of separation 0.54 J/m², with a bare work function of 4.08 eV for LaPb₃ and Pb–Se nearest across (its joined cell's furthest atom, of Pb, moved 0.32 Å; less sure, for charge in r²SCAN's own bands)"], "bonding": "shortest distance across 2.99 Å (Pb–Sc, the film's atom first); contacts within 1.17 times their covalent radii and 0.7 Å of both atoms' shortest: Pb–Sc 1.6 per nm² at 2.99 Å, La–Se 6.4 per nm² at 3.10–3.16 Å, La–Sc 1.6 per nm² at 3.74–3.75 Å", "structure": {"cell_A": [[6.645, 0.0, 0.0], [-0.054, 18.814, 0.0], [0.0, 0.0, 50.4]], "symbols": "Sc Se Se Sc Se Se Sc Se Se Sc Sc Se Se Sc Se Se Sc Se Se Sc Sc Se Se Sc Se Se Sc Se Se Sc Sc Se Se Sc Se Se Sc Se Se Sc Sc Se Se Sc Se Se Sc Se Se Sc Sc Se Se Sc Se Se Sc Se Se Sc Sc Se Se Sc Se Se Sc Se Se Sc Sc Se Se Sc Se Se Sc Se Se Sc Sc Se Se Sc Se Se Sc Se Se Sc Sc Se Se Sc Se Se Sc Se Se Sc Sc Se Se Sc Se Se Sc Se Se Sc Sc Se Se Sc Se Se Sc Se Se Sc Pb Pb La Pb Pb Pb La Pb Pb Pb La Pb Pb Pb La Pb Pb Pb La Pb Pb Pb La Pb Pb Pb La Pb Pb Pb La Pb Pb Pb La Pb Pb Pb La Pb Pb Pb La Pb Pb Pb La Pb Pb Pb La Pb Pb Pb La Pb Pb Pb La Pb Pb Pb La Pb", "substrate_atoms": 120, "positions_from_the_learned_potential_A": [[4.42, 3.14, 7.43], [6.49, 4.61, 7.06], [2.34, 1.65, 7.06], [1.1, 3.14, 8.92], [5.55, 1.52, 9.07], [3.29, 4.76, 9.07], [5.52, 6.28, 8.93], [2.23, 1.61, 10.88], [6.62, 4.67, 10.88], [4.42, 3.14, 10.97], [1.1, 3.14, 12.82], [3.31, 4.67, 12.85], [5.53, 1.6, 12.85], [6.64, 0.0, 14.71], [-0.0, 4.69, 14.73], [2.2, 1.58, 14.73], [4.42, 3.14, 14.76], [5.57, 1.55, 16.62], [3.28, 4.72, 16.62], [1.1, 3.14, 16.64], [0.0, 0.0, 18.58], [2.18, 1.58, 18.6], [0.02, 4.69, 18.6], [3.32, 0.0, 20.46], [3.3, 4.72, 20.49], [5.54, 1.55, 20.49], [1.1, 3.14, 20.51], [6.63, 4.74, 22.37], [2.21, 1.53, 22.37], [2.2, 6.27, 22.4], [3.29, 0.0, 24.25], [5.49, 1.56, 24.34], [3.32, 4.72, 24.34], [4.4, 3.13, 26.19], [2.12, 1.65, 26.18], [0.01, 4.64, 26.19], [2.2, 6.27, 26.2], [3.43, 4.76, 28.09], [5.38, 1.48, 28.23], [3.1, 0.06, 27.94], [6.62, 9.41, 7.43], [2.05, 10.89, 7.06], [4.54, 7.92, 7.06], [3.29, 9.41, 8.92], [1.1, 7.79, 9.07], [5.48, 11.03, 9.07], [1.07, 12.55, 8.93], [4.42, 7.88, 10.88], [2.17, 10.94, 10.88], [6.62, 9.41, 10.97], [3.3, 9.41, 12.82], [5.51, 10.94, 12.85], [1.08, 7.87, 12.85], [2.2, 6.27, 14.71], [2.19, 10.96, 14.73], [4.4, 7.85, 14.73], [-0.03, 9.41, 14.76], [1.12, 7.82, 16.62], [5.47, 10.99, 16.62], [3.3, 9.41, 16.64], [2.2, 6.27, 18.58], [4.37, 7.85, 18.6], [2.22, 10.96, 18.6], [5.52, 6.27, 20.46], [5.5, 10.99, 20.49], [1.1, 7.82, 20.49], [3.3, 9.41, 20.51], [2.18, 11.01, 22.37], [4.41, 7.8, 22.37], [4.39, 12.54, 22.4], [5.52, 6.27, 24.22], [1.08, 7.82, 24.34], [5.56, 10.99, 24.34], [0.0, 9.43, 26.19], [4.38, 7.91, 26.17], [2.28, 10.9, 26.18], [4.47, 12.55, 26.21], [5.67, 11.06, 28.24], [0.96, 7.78, 28.08], [5.5, 6.29, 27.81], [2.17, 15.68, 7.43], [4.24, 17.16, 7.06], [0.09, 14.2, 7.06], [5.49, 15.68, 8.92], [3.3, 14.06, 9.07], [1.04, 17.3, 9.07], [3.32, 0.01, 8.93], [-0.03, 14.15, 10.88], [4.37, 17.21, 10.88], [2.17, 15.68, 10.97], [5.49, 15.68, 12.82], [1.06, 17.21, 12.85], [3.28, 14.15, 12.85], [4.39, 12.54, 14.71], [4.39, 17.23, 14.73], [6.59, 14.13, 14.73], [2.17, 15.68, 14.76], [3.31, 14.1, 16.62], [1.03, 17.26, 16.62], [5.49, 15.68, 16.64], [4.39, 12.54, 18.58], [6.57, 14.12, 18.6], [4.41, 17.23, 18.6], [1.07, 12.54, 20.46], [1.05, 17.26, 20.49], [3.29, 14.09, 20.49], [5.49, 15.68, 20.51], [4.38, 17.28, 22.37], [-0.04, 14.08, 22.37], [6.64, 0.0, 22.4], [1.12, 12.55, 24.25], [3.32, 14.09, 24.34], [1.03, 17.27, 24.34], [2.18, 15.69, 26.19], [0.04, 14.08, 26.27], [4.31, 17.28, 26.27], [6.53, 18.81, 26.21], [0.95, 17.21, 28.05], [3.4, 14.15, 28.05], [1.3, 12.49, 27.94], [0.57, 1.56, 43.34], [3.96, 1.56, 43.34], [2.21, 18.02, 41.31], [5.54, 18.02, 41.75], [3.96, 1.56, 39.68], [0.57, 1.56, 39.68], [5.53, 18.02, 37.86], [2.21, 18.02, 37.86], [0.59, 1.56, 36.01], [3.92, 1.55, 36.02], [2.19, 17.94, 34.21], [5.51, 17.9, 34.16], [3.9, 1.62, 32.56], [0.52, 1.57, 32.58], [5.91, 18.19, 30.42], [2.58, 18.25, 30.83], [0.56, 6.27, 43.34], [3.95, 6.26, 43.34], [2.25, 3.91, 41.31], [5.58, 3.91, 41.75], [3.94, 6.26, 39.68], [0.56, 6.26, 39.68], [5.57, 3.91, 37.86], [2.25, 3.91, 37.86], [0.58, 6.26, 36.01], [3.9, 6.26, 36.02], [2.26, 4.04, 34.14], [5.58, 4.14, 34.08], [3.86, 6.36, 31.84], [0.65, 6.16, 31.85], [5.27, 3.67, 30.42], [1.94, 3.4, 30.44], [0.54, 10.97, 43.34], [3.94, 10.96, 43.34], [2.24, 8.61, 41.31], [5.57, 8.61, 41.75], [3.93, 10.96, 39.68], [0.55, 10.96, 39.68], [5.56, 8.61, 37.86], [2.24, 8.61, 37.86], [0.57, 10.96, 36.01], [3.89, 10.96, 36.02], [2.23, 8.49, 34.16], [5.55, 8.38, 34.07], [3.94, 10.95, 32.56], [0.56, 10.91, 32.57], [5.84, 8.87, 30.43], [2.52, 9.06, 30.45], [0.53, 15.67, 43.34], [3.92, 15.67, 43.34], [2.22, 13.32, 41.31], [5.55, 13.31, 41.75], [3.91, 15.67, 39.68], [0.53, 15.67, 39.68], [5.54, 13.31, 37.86], [2.22, 13.32, 37.86], [0.55, 15.67, 36.01], [3.88, 15.66, 36.02], [2.23, 13.39, 34.2], [5.55, 13.43, 34.16], [3.87, 15.73, 32.16], [0.54, 15.62, 32.15], [5.12, 13.17, 30.42], [1.8, 13.08, 30.82]], "relaxed_positions_A": [[4.42, 3.14, 7.43], [6.49, 4.61, 7.06], [2.34, 1.65, 7.06], [1.1, 3.14, 8.92], [5.55, 1.52, 9.07], [3.29, 4.76, 9.07], [5.52, 6.28, 8.93], [2.23, 1.61, 10.88], [6.62, 4.67, 10.88], [4.42, 3.14, 10.97], [1.1, 3.14, 12.82], [3.31, 4.67, 12.85], [5.53, 1.6, 12.85], [6.64, 0.0, 14.71], [-0.0, 4.69, 14.73], [2.2, 1.58, 14.73], [4.42, 3.14, 14.76], [5.57, 1.55, 16.62], [3.28, 4.72, 16.62], [1.1, 3.14, 16.64], [0.0, 0.0, 18.58], [2.18, 1.58, 18.6], [0.02, 4.69, 18.6], [3.32, 0.0, 20.46], [3.3, 4.72, 20.49], [5.54, 1.55, 20.49], [1.1, 3.14, 20.51], [6.63, 4.74, 22.37], [2.21, 1.53, 22.37], [2.2, 6.27, 22.4], [3.29, 0.0, 24.25], [5.49, 1.55, 24.34], [3.31, 4.72, 24.33], [4.4, 3.13, 26.19], [2.13, 1.63, 26.2], [0.01, 4.64, 26.17], [2.2, 6.27, 26.21], [3.45, 4.77, 28.1], [5.37, 1.48, 28.24], [3.12, 0.01, 27.93], [6.62, 9.41, 7.43], [2.05, 10.89, 7.06], [4.54, 7.92, 7.06], [3.29, 9.41, 8.92], [1.1, 7.79, 9.07], [5.48, 11.03, 9.07], [1.07, 12.55, 8.93], [4.42, 7.88, 10.88], [2.17, 10.94, 10.88], [6.62, 9.41, 10.97], [3.3, 9.41, 12.82], [5.51, 10.94, 12.85], [1.08, 7.87, 12.85], [2.2, 6.27, 14.71], [2.19, 10.96, 14.73], [4.4, 7.85, 14.73], [-0.03, 9.41, 14.76], [1.12, 7.82, 16.62], [5.47, 10.99, 16.62], [3.3, 9.41, 16.64], [2.2, 6.27, 18.58], [4.37, 7.85, 18.6], [2.22, 10.96, 18.6], [5.52, 6.27, 20.46], [5.5, 10.99, 20.49], [1.1, 7.82, 20.49], [3.3, 9.41, 20.51], [2.18, 11.01, 22.37], [4.41, 7.8, 22.37], [4.39, 12.54, 22.4], [5.52, 6.27, 24.23], [1.08, 7.82, 24.33], [5.55, 10.99, 24.34], [-0.0, 9.41, 26.18], [4.38, 7.9, 26.16], [2.27, 10.91, 26.19], [4.46, 12.54, 26.21], [5.67, 11.06, 28.24], [0.95, 7.77, 28.09], [5.51, 6.28, 27.78], [2.17, 15.68, 7.43], [4.24, 17.16, 7.06], [0.09, 14.2, 7.06], [5.49, 15.68, 8.92], [3.3, 14.06, 9.07], [1.04, 17.3, 9.07], [3.32, 0.01, 8.93], [-0.03, 14.15, 10.88], [4.37, 17.21, 10.88], [2.17, 15.68, 10.97], [5.49, 15.68, 12.82], [1.06, 17.21, 12.85], [3.28, 14.15, 12.85], [4.39, 12.54, 14.71], [4.39, 17.23, 14.73], [6.59, 14.13, 14.73], [2.17, 15.68, 14.76], [3.31, 14.1, 16.62], [1.03, 17.26, 16.62], [5.49, 15.68, 16.64], [4.39, 12.54, 18.58], [6.57, 14.12, 18.6], [4.41, 17.23, 18.6], [1.07, 12.54, 20.46], [1.05, 17.26, 20.49], [3.29, 14.09, 20.49], [5.49, 15.68, 20.51], [4.38, 17.28, 22.37], [-0.04, 14.08, 22.37], [6.64, 0.0, 22.4], [1.11, 12.54, 24.25], [3.31, 14.08, 24.33], [1.03, 17.27, 24.34], [2.17, 15.68, 26.17], [0.03, 14.08, 26.26], [4.31, 17.27, 26.26], [6.53, 18.81, 26.21], [0.95, 17.19, 28.05], [3.4, 14.17, 28.05], [1.28, 12.53, 27.93], [0.56, 1.56, 43.35], [3.95, 1.56, 43.35], [2.2, 18.02, 41.32], [5.53, 18.02, 41.77], [3.94, 1.56, 39.7], [0.56, 1.56, 39.69], [5.52, 18.02, 37.88], [2.2, 18.02, 37.88], [0.58, 1.56, 36.02], [3.9, 1.55, 36.03], [2.19, 17.98, 34.24], [5.52, 17.92, 34.19], [3.9, 1.59, 32.54], [0.54, 1.58, 32.54], [5.92, 18.18, 30.46], [2.58, 18.18, 30.81], [0.54, 6.27, 43.35], [3.94, 6.26, 43.35], [2.24, 3.91, 41.32], [5.57, 3.91, 41.77], [3.93, 6.26, 39.7], [0.55, 6.26, 39.69], [5.56, 3.91, 37.88], [2.24, 3.91, 37.88], [0.57, 6.26, 36.02], [3.89, 6.26, 36.03], [2.23, 3.97, 34.24], [5.56, 4.08, 34.12], [3.86, 6.3, 32.02], [0.63, 6.21, 32.01], [5.24, 3.67, 30.46], [1.9, 3.61, 30.53], [0.53, 10.97, 43.35], [3.92, 10.97, 43.35], [2.23, 8.61, 41.32], [5.55, 8.61, 41.77], [3.92, 10.97, 39.7], [0.53, 10.97, 39.69], [5.54, 8.61, 37.88], [2.22, 8.61, 37.88], [0.55, 10.96, 36.02], [3.88, 10.96, 36.03], [2.23, 8.55, 34.23], [5.55, 8.43, 34.12], [3.9, 10.94, 32.53], [0.54, 10.93, 32.55], [5.86, 8.87, 30.47], [2.56, 8.85, 30.54], [0.52, 15.67, 43.35], [3.91, 15.67, 43.35], [2.21, 13.32, 41.32], [5.54, 13.31, 41.77], [3.9, 15.67, 39.7], [0.52, 15.67, 39.69], [5.53, 13.31, 37.88], [2.21, 13.32, 37.88], [0.54, 15.67, 36.02], [3.86, 15.66, 36.03], [2.22, 13.35, 34.24], [5.53, 13.41, 34.18], [3.87, 15.72, 32.24], [0.53, 15.62, 32.23], [5.09, 13.17, 30.45], [1.79, 13.15, 30.8]], "largest_force_eV_per_A": 0.051}, "notes_on_the_results": {"warnings": ["The Fermi level has reached r²SCAN's own conduction band, whose carriers hold it back, so the barriers are less sure. The edges are read just behind the relaxed atoms."]}, "run_times": ["structure search with the learned potential PET-MAD and D3 (184 atoms): 325 s on 16 vCPUs (AMD EPYC).", "r²SCAN+rVV10 potentials and edges of a bulk crystal in our DFT code (20 atoms): 9 s on 16 vCPUs (AMD EPYC).", "HSE06 band edges of a bulk crystal in our DFT code (20 atoms): 35 s on 60 vCPUs (AMD EPYC).", "r²SCAN+rVV10 relaxation of a slab in our DFT code, 3 runs (184 atoms): 724 to 1,683 s each on 60 vCPUs (AMD EPYC, Intel Xeon).", "r²SCAN+rVV10 single point of a slab in our DFT code, 3 runs (184 atoms): 306 to 334 s each on 60 vCPUs (AMD EPYC).", "r²SCAN+rVV10 relaxation of a slab in our DFT code, 4 runs (64 to 120 atoms): 64 to 332 s each on 16 vCPUs (AMD EPYC).", "r²SCAN+rVV10 single point of a slab in our DFT code, 4 runs (64 to 120 atoms): 38 to 278 s each on 16 vCPUs (AMD EPYC, Intel Xeon)."]}